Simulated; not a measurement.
{"material": "Cmce BaSiN₂(010) on Pm-3m LaAlO₃(110)", "family": "junctions of semiconductors and insulators", "design": {"substrate": "LaAlO3 Pm-3m", "film": "BaSiN2", "fit": 1}, "method": "One abrupt interface between two stoichiometric slabs in vacuum, at 0 K, with the film strained to the substrate. Indices are on the axes of each space group's standard setting. Each crystal was relaxed beforehand in r²SCAN+rVV10 in VASP. The learned potential PET-MAD ranked its faces and endings, and with D3 chose the arrangement, and but for magnetic metals and some other magnets set the film's thinning and inner displacements and each slab's far face, which DFT holds as they are. r²SCAN+rVV10 in our DFT code (PAW, 480 eV, dipole correction) relaxed up to 6 Å on each side of the interface, and the same atoms of each slab alone, for up to three pairs of endings. The values are those of the pair with the highest work of separation less the cost of its two cuts, which is the potential's less what the bare slabs gain in DFT. Band edges are those of the unstrained bulk crystals in HSE06, plus any spin–orbit shift from r²SCAN in VASP, lined up by the atoms' potentials in each slab's middle, and followed to the interface along any field there.", "check_against_measurements": {"summary": "The valence offsets were compared with published measurements on 103 pairs, whatever face was measured, and the conduction offsets on 40, many of them derived from measured gaps. They were 0.91 and 0.93 eV off (root mean square). Half of the valence offsets were within 0.38 eV, but 19 missed by over 1 eV, and the worst by 3.9 eV. Sorted afterwards, those with a face that is said to be made neutral by a partly filled plane, or with a warning of a field, did no better than predicting no change, and those with a gap of over 6 eV were about 1.2 eV off. The work and the dipole are unchecked. About a fifth of the library was added after this comparison: most of its magnets, ordered alloys and semimetals, every crystal of over 24 atoms, and those with Pr, Nd or a noble gas.", "properties": {"valence offset": {"bar": "missed, with a mean error in a change of 0.92 eV, against a bar of 0.35 and 1.76 for predicting no change", "least_change_taken_as_resolved": "0.95 eV"}, "conduction offset": {"bar": "missed, with a mean error in a change of 0.70 eV, against a bar of 0.35 and 1.42 for predicting no change", "least_change_taken_as_resolved": "0.95 eV"}}}, "known_limit": "Our DFT code often warns that a k-mesh, which is shifted off Γ, lacks the crystal's symmetry. For 107 bulk crystals with that warning, the HSE06 gaps were within 0.1 eV of VASP's. Its effect on the slabs is untested.", "warnings": ["Nothing tests how far the two crystals would react in time, or whether this interface could be grown. Other faces, endings or oxygen contents can give very different values."], "caution": "Some of these results are doubtful; see the notes after them.", "substrate": {"formula": "LaAlO3", "space_group": "Pm-3m", "lattice_lengths_A": [3.775, 3.775, 3.775], "face": "(110)", "cells_in_the_ending": 1, "outer_planes_before_relaxing": "O, LaAlO at 1.3 Å, O₂ at 2.7 Å (the cut goes through a plane of O₂, and leaves it partly filled, with O)", "on_the_relaxed_bare_face": "each element's outermost atom lies at a depth of 0.0 Å for O, 0.9 Å for La and 1.1 Å for Al", "hse06_gap_eV": 4.87, "r2scan_rvv10_gap_without_spin_orbit_coupling_eV": 4.0, "spin_orbit_coupling_included": true, "bare_ionisation_energy_eV": 7.39, "bare_electron_affinity_eV": 2.53}, "film": {"formula": "BaSiN2", "space_group": "Cmce", "lattice_lengths_A": [5.599, 11.371, 7.574], "face": "(010)", "cells_in_the_ending": 1, "outer_planes_before_relaxing": "Ba₂, N₄ at 0.7 Å, Si₂ at 1.3 Å, Si₂ at 2.4 Å", "on_the_relaxed_bare_face": "each element's outermost atom lies at a depth of 0.0 Å for Ba, 0.7 Å for N and 1.3 Å for Si", "note": "The lattice lengths are the unstrained crystal's, and the bare levels the strained film's.", "hse06_gap_eV": 4.14, "r2scan_rvv10_gap_without_spin_orbit_coupling_eV": 3.4, "spin_orbit_coupling_included": true, "bare_ionisation_energy_eV": 2.0, "bare_electron_affinity_eV": -2.14}, "fit": "1 cell of BaSiN₂(010) on 2 of LaAlO₃(110), with [100] along [1-10], in 40.3 Å² and 134 atoms; the film is strained by −0.3% and −4.7% in the plane and +2.5% along its normal", "values": {"valence_offset_eV": 4.24, "conduction_offset_eV": 3.5, "work_of_separation_J_per_m2": 0.52, "shortest_distance_across_A": 2.79, "interface_dipole_eV": -1.16, "alignment": "staggered (type II), with the lower conduction edge in LaAlO₃ and the higher valence edge in BaSiN₂"}, "standard_errors": {"valence_offset_eV": 0.2, "conduction_offset_eV": 0.2, "interface_dipole_eV": 0.2}, "definitions": {"valence_offset_eV": "The film's valence edge less the substrate's.", "conduction_offset_eV": "The film's conduction edge less the substrate's.", "work_of_separation_J_per_m2": "The energy to part the interface into two relaxed slabs, with the film still strained.", "shortest_distance_across_A": "The shortest distance between an atom of the substrate and one of the film.", "interface_dipole_eV": "How far joining raises the film's levels against the substrate's, from where a common vacuum level puts them.", "standard_errors": "Rough allowances for tied endings, a field in a slab, charge in r²SCAN's bands or a semimetal's gap on the k-mesh. They aren't statistical, and leave out the method's own error."}, "search": ["the learned potential PET-MAD, with D3's dispersion, relaxed 32 placings, and has a work of separation of 0.78 J/m² for this one", "LaAlO₃ ends, before relaxing and in one cell of its face, in O, LaAlO at 1.3 Å, O₂ at 2.7 Å (the cut goes through a plane of O₂, and leaves it partly filled, with O)", "BaSiN₂ ends, before relaxing and in one cell of its face, in Ba₂, N₄ at 0.7 Å, Si₂ at 1.3 Å, Si₂ at 2.4 Å"], "other_endings": [], "bonding": "shortest distance across 2.79 Å (Ba–O, the film's atom first); contacts within 1.17 times their covalent radii and 0.7 Å of both atoms' shortest: Ba–O 5.0 per nm² at 2.79–2.89 Å", "structure": {"cell_A": [[0.0, 5.338, 0.0], [-7.55, 0.0, 0.0], [0.0, 0.0, 56.0]], "symbols": "O La Al O O O La Al O O O La Al O O O La Al O O O La Al O O O La Al O O O La Al O O O La Al O O O La Al O O O La Al O O O La Al O O O La Al O O O La Al O O O La Al O O Ba Ba N N N N Si Si Si Si N N N N Ba Ba Ba Ba N N N N Si Si Si Si N N N N Ba Ba Ba Ba N N N N Si Si Si Si N N N N Ba Ba Ba Ba N N N N Si Si Si Si N N N N Ba Ba", "substrate_atoms": 70, "positions_from_the_learned_potential_A": [[-1.89, 4.32, 7.02], [-3.77, 5.28, 7.99], [-1.89, 2.82, 8.1], [-3.77, 2.53, 7.92], [-1.89, 1.28, 9.23], [-1.89, 3.9, 9.55], [-3.78, 2.65, 10.73], [-1.89, 0.0, 10.71], [-3.77, 0.02, 10.71], [-1.89, 4.06, 12.11], [-1.89, 1.38, 12.0], [-3.77, 0.0, 13.38], [-1.89, 2.67, 13.38], [-3.77, 2.67, 13.38], [-1.89, 1.33, 14.72], [-1.89, 4.0, 14.72], [-3.77, 2.67, 16.05], [-1.89, 0.0, 16.05], [-3.77, 0.0, 16.05], [-1.89, 4.0, 17.39], [-1.89, 1.33, 17.39], [-3.77, 0.0, 18.72], [-1.89, 2.67, 18.72], [-3.77, 2.67, 18.72], [-1.86, 1.38, 20.13], [-1.89, 4.05, 20.02], [-3.79, 2.66, 21.32], [-1.89, 5.34, 21.4], [-3.77, 0.06, 21.41], [-1.95, 3.9, 22.58], [-1.89, 1.25, 22.92], [-3.76, 5.28, 24.05], [-1.9, 2.79, 23.99], [-3.78, 2.45, 24.33], [-1.92, 4.22, 25.13], [-5.66, 4.32, 7.02], [-7.55, 5.28, 7.99], [-5.66, 2.82, 8.1], [-7.55, 2.53, 7.92], [-5.66, 1.28, 9.23], [-5.66, 3.9, 9.55], [-0.0, 2.65, 10.73], [-5.66, 0.0, 10.71], [-7.55, 0.02, 10.71], [-5.66, 4.06, 12.11], [-5.66, 1.38, 12.0], [0.0, 0.0, 13.38], [-5.66, 2.67, 13.38], [0.0, 2.67, 13.38], [-5.66, 1.33, 14.72], [-5.66, 4.0, 14.72], [0.0, 2.67, 16.05], [-5.66, 0.0, 16.05], [0.0, 0.0, 16.05], [-5.66, 4.0, 17.39], [-5.66, 1.33, 17.39], [0.0, 0.0, 18.72], [-5.66, 2.67, 18.72], [0.0, 2.67, 18.72], [-5.69, 1.37, 20.13], [-5.66, 4.04, 20.04], [-7.54, 2.66, 21.36], [-5.66, 0.0, 21.43], [-0.0, 5.31, 21.49], [-5.59, 3.9, 22.61], [-5.66, 1.26, 22.92], [-0.04, 5.25, 24.16], [-5.65, 2.8, 24.04], [-7.55, 2.58, 24.15], [-5.66, 4.32, 25.13], [-1.99, 0.03, 48.97], [-6.41, 2.7, 48.98], [-6.78, 0.03, 48.1], [-1.63, 2.7, 48.1], [-4.2, 4.03, 48.14], [-4.2, 1.36, 48.14], [-5.07, 0.03, 47.57], [-3.33, 2.7, 47.57], [-7.16, 0.03, 46.37], [-1.24, 2.7, 46.37], [-0.43, 1.36, 45.71], [-0.42, 4.03, 45.72], [-5.47, 0.03, 45.85], [-2.94, 2.7, 45.85], [-2.83, 0.03, 45.03], [-5.57, 2.7, 45.03], [-1.81, 2.69, 43.1], [-6.6, 0.04, 43.1], [-6.73, 2.7, 42.28], [-1.68, 0.03, 42.28], [-4.21, 1.36, 42.37], [-4.2, 4.03, 42.37], [-5.04, 2.7, 41.75], [-3.37, 0.03, 41.75], [-7.15, 2.7, 40.56], [-1.27, 0.03, 40.56], [-0.43, 4.03, 39.94], [-0.43, 1.36, 39.94], [-5.45, 2.7, 40.03], [-2.96, 0.02, 40.03], [-2.83, 2.7, 39.21], [-5.58, 0.02, 39.21], [-1.81, 0.02, 37.28], [-6.6, 2.71, 37.28], [-6.73, 0.03, 36.46], [-1.68, 2.7, 36.46], [-4.21, 4.03, 36.55], [-4.2, 1.36, 36.55], [-5.04, 0.03, 35.92], [-3.37, 2.7, 35.92], [-7.15, 0.03, 34.74], [-1.27, 2.7, 34.74], [-0.43, 1.36, 34.12], [-0.43, 4.03, 34.12], [-5.45, 0.03, 34.21], [-2.96, 2.69, 34.2], [-2.83, 0.03, 33.38], [-5.58, 2.69, 33.38], [-1.78, 2.71, 31.42], [-6.61, 0.01, 31.44], [-6.7, 2.66, 30.66], [-1.68, 0.07, 30.65], [-4.2, 1.36, 30.83], [-4.19, 4.03, 30.79], [-5.0, 2.69, 30.14], [-3.38, 0.04, 30.14], [-7.09, 2.68, 28.92], [-1.3, 0.05, 28.91], [-0.42, 4.03, 28.43], [-0.42, 1.36, 28.29], [-5.38, 2.68, 28.43], [-3.0, 0.04, 28.41], [-2.66, 2.78, 27.42], [-5.67, 5.31, 27.63]], "relaxed_positions_A": [[-1.89, 4.32, 7.02], [-3.77, 5.28, 7.99], [-1.89, 2.82, 8.1], [-3.77, 2.53, 7.92], [-1.89, 1.28, 9.23], [-1.89, 3.9, 9.55], [-3.78, 2.65, 10.73], [-1.89, 0.0, 10.71], [-3.77, 0.02, 10.71], [-1.89, 4.06, 12.11], [-1.89, 1.38, 12.0], [-3.77, 0.0, 13.38], [-1.89, 2.67, 13.38], [-3.77, 2.67, 13.38], [-1.89, 1.33, 14.72], [-1.89, 4.0, 14.72], [-3.77, 2.67, 16.05], [-1.89, 0.0, 16.05], [-3.77, 0.0, 16.05], [-1.89, 4.0, 17.39], [-1.89, 1.33, 17.39], [-3.77, 0.0, 18.72], [-1.89, 2.67, 18.72], [-3.77, 2.67, 18.72], [-1.86, 1.4, 20.13], [-1.91, 4.08, 19.98], [-3.79, 2.65, 21.35], [-1.88, 5.33, 21.4], [-3.78, 0.08, 21.4], [-1.96, 3.87, 22.54], [-1.85, 1.24, 22.92], [-3.78, 5.3, 24.07], [-1.9, 2.8, 23.97], [-3.79, 2.47, 24.22], [-1.94, 4.23, 25.1], [-5.66, 4.32, 7.02], [-7.55, 5.28, 7.99], [-5.66, 2.82, 8.1], [-7.55, 2.53, 7.92], [-5.66, 1.28, 9.23], [-5.66, 3.9, 9.55], [-0.0, 2.65, 10.73], [-5.66, 0.0, 10.71], [-7.55, 0.02, 10.71], [-5.66, 4.06, 12.11], [-5.66, 1.38, 12.0], [0.0, 0.0, 13.38], [-5.66, 2.67, 13.38], [0.0, 2.67, 13.38], [-5.66, 1.33, 14.72], [-5.66, 4.0, 14.72], [0.0, 2.67, 16.05], [-5.66, 0.0, 16.05], [0.0, 0.0, 16.05], [-5.66, 4.0, 17.39], [-5.66, 1.33, 17.39], [0.0, 0.0, 18.72], [-5.66, 2.67, 18.72], [0.0, 2.67, 18.72], [-5.69, 1.38, 20.12], [-5.64, 4.06, 20.0], [-7.54, 2.64, 21.41], [-5.68, -0.0, 21.42], [-0.0, 5.3, 21.42], [-5.58, 3.88, 22.57], [-5.71, 1.26, 22.91], [-0.05, 5.29, 24.32], [-5.66, 2.82, 24.02], [-7.55, 2.63, 24.12], [-5.64, 4.32, 25.11], [-1.96, 0.03, 48.96], [-6.39, 2.7, 48.96], [-6.75, 0.03, 48.08], [-1.6, 2.7, 48.08], [-4.18, 4.03, 48.12], [-4.18, 1.37, 48.13], [-5.05, 0.03, 47.56], [-3.31, 2.7, 47.56], [-7.14, 0.03, 46.35], [-1.22, 2.7, 46.35], [-0.41, 1.36, 45.7], [-0.4, 4.03, 45.7], [-5.44, 0.03, 45.84], [-2.91, 2.7, 45.84], [-2.81, 0.03, 45.01], [-5.55, 2.7, 45.01], [-1.79, 2.69, 43.09], [-6.58, 0.04, 43.09], [-6.71, 2.7, 42.27], [-1.66, 0.03, 42.27], [-4.18, 1.36, 42.36], [-4.18, 4.03, 42.36], [-5.02, 2.7, 41.73], [-3.35, 0.03, 41.73], [-7.12, 2.7, 40.55], [-1.24, 0.03, 40.55], [-0.41, 4.03, 39.93], [-0.41, 1.36, 39.93], [-5.43, 2.7, 40.02], [-2.94, 0.02, 40.01], [-2.8, 2.7, 39.19], [-5.56, 0.02, 39.19], [-1.79, 0.02, 37.27], [-6.58, 2.71, 37.27], [-6.71, 0.03, 36.44], [-1.66, 2.7, 36.44], [-4.18, 4.03, 36.53], [-4.18, 1.36, 36.53], [-5.02, 0.03, 35.91], [-3.35, 2.7, 35.91], [-7.12, 0.03, 34.72], [-1.24, 2.7, 34.72], [-0.41, 1.37, 34.1], [-0.41, 4.03, 34.1], [-5.43, 0.03, 34.19], [-2.94, 2.69, 34.19], [-2.8, 0.04, 33.37], [-5.56, 2.69, 33.37], [-1.78, 2.72, 31.43], [-6.6, 0.01, 31.46], [-6.7, 2.65, 30.62], [-1.67, 0.08, 30.62], [-4.18, 1.36, 30.79], [-4.19, 4.04, 30.72], [-5.0, 2.68, 30.11], [-3.36, 0.05, 30.12], [-7.09, 2.67, 28.89], [-1.28, 0.06, 28.88], [-0.41, 4.03, 28.42], [-0.42, 1.37, 28.25], [-5.38, 2.66, 28.4], [-2.97, 0.06, 28.38], [-2.65, 2.8, 27.51], [-5.65, 5.29, 27.72]], "largest_force_eV_per_A": 0.065}, "notes_on_the_results": {"warnings": ["LaAlO₃'s bare levels, and so the dipole, are those of its partly filled plane, and may be far from a real surface's. So may the line-up, where the crystals hardly bond.", "Alone, the slab of BaSiN₂ has states deep in its gap, as a face that isn't fully reconstructed does. Its bare levels, the dipole and the work may therefore be far from a real surface's, and so may the line-up where the crystals hardly bond.", "In r²SCAN's narrower gaps the two crystals' bands overlap, so charge that passes between them may make the offsets too small."]}, "run_times": ["structure search with the learned potential PET-MAD and D3 (134 atoms): 534 s on 16 vCPUs (AMD EPYC).", "r²SCAN+rVV10 potentials and edges of a bulk crystal in our DFT code, 2 runs (5 to 16 atoms): 4 to 5 s each on 16 vCPUs (AMD EPYC).", "HSE06 band edges of a bulk crystal in our DFT code, 2 runs (5 to 16 atoms): 5 to 11 s each on 16 vCPUs (AMD EPYC, Intel Xeon).", "r²SCAN+rVV10 relaxation of a slab in our DFT code, 2 runs (70 to 134 atoms): 192 to 214 s each on 16 vCPUs (AMD EPYC, Intel Xeon).", "r²SCAN+rVV10 single point of a slab in our DFT code, 2 runs (64 to 134 atoms): 135 to 1,680 s each on 16 vCPUs (Intel Xeon).", "r²SCAN+rVV10 single point of a slab in our DFT code (70 atoms): 26 s on 16 vCPUs (AMD EPYC).", "r²SCAN+rVV10 relaxation of a slab in our DFT code (64 atoms): 111 s on 16 vCPUs (AMD EPYC)."]}